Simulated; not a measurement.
{"formula": "Fr2Cr3Se6", "space_group": "C2/m", "property": "orbital make-up of the electronic states", "method": {"name": "r²SCAN+rVV10, with Löwdin's projections of the states", "program": "our DFT code", "known_error": "In our tests on 61 crystals, our DFT code and VASP agreed within 0.05 eV on a centre and 1 point on a share nine times in ten, but another choice of orbitals often changes a share by 10 to 60% of itself, and typically moves a centre by 0.1 eV, or by 0.3 for an early metal's d and 0.7 for a metal's p."}, "notes": ["Our DFT code projects the states on free atoms' orbitals, made orthogonal by Löwdin's method, and our own script averages over energy, so counts and shares are approximate.", "A shell's centre is the mean energy of the middle 80% of its filled states, over all its element's atoms, and its marks are the means around their 10% and 90% points. Its count includes its share of the bonds, so a formally empty shell has one too.", "Energies are from the Fermi level, and states are counted down to −17 eV. A shell may have gaps between its marks, so its centre is a mean and needn't be a level. Weight in a distant band can pull a mark far out, and the centre too.", "Densities of states are of both spins, and are converged to about 5%, except beside narrow peaks and in dips. Those at the Fermi level are averaged over about 0.1 eV, so beside a steep edge they take in its tail.", "The empty d shell of Fr isn't projected on, though those of Ca, Sr and Ba are. So the other atoms' figures take in part of that weight, and can read up to about a fifth higher than they would beside one of those three.", "The rest of the states lies in shells that aren't named, such as most elements' outer s, or in no orbital, as between the atoms. Most metals' empty p shells aren't projected on, so their neighbours' counts and shares take in part of that weight.", "These states are calculated without spin–orbit coupling, which would split Se 4p.", "The remaining notes are on the crystal's structure and ground state.", "Nearly all the compounds of Fr from which the hull is built are copies of like elements' compounds, so a missing competing phase is likelier than usual.", "Without a U, r²SCAN+rVV10 can turn an insulating sulfide or selenide with moments into a metal, as r²SCAN did GaV₄S₈ in our tests, though most such metals had no gap in HSE06 either.", "r²SCAN+rVV10 can give a metal moments that are too large, or that the real one lacks, and can choose the wrong order."], "caution": "The crystal's structure or ground state is in some doubt; see the notes after the results.", "structure": {"cell": {"a": 6.415, "b": 11.117, "c": 8.763, "beta": 104.17}, "sites": [["Fr", "4g", 0, 0.1666, 0], ["Cr", "2c", 0, 0, 0.5], ["Cr", "4h", 0, 0.3321, 0.5], ["Se", "4i", 0.2831, 0, 0.3374], ["Se", "8j", 0.2229, 0.1647, 0.6628]], "relaxed_in": "r²SCAN+rVV10", "starting_structure": "a guess, made by putting other elements into another crystal's structure, with its cell estimated from like compounds, by learned potentials and a fit to DFT's volumes"}, "values": {"filled_shells": {"Cr 3d": {"electrons_per_atom": 4.7, "centre_eV": -1.86, "lower_mark_eV": -4.3, "upper_mark_eV": -0.6}, "Se 4p": {"electrons_per_atom": 4.7, "centre_eV": -2.38, "lower_mark_eV": -4.1, "upper_mark_eV": -0.6}}, "states_at_the_fermi_level_per_eV_per_atom": 0.32, "mean_states_per_eV_per_atom_in_ranges_from_the_fermi_level": {"−1.5 to 0 eV": 0.87, "−0.3 to 0 eV": 0.41, "0 to 0.3 eV": 0.23, "0 to 1.5 eV": 0.061}, "shares_at_the_fermi_level_percent": {"Se 4p": 72, "Cr 3d": 24, "the rest": 4}, "states_at_the_fermi_level_per_eV_per_atom_of_its_element": {"Cr 3d": 0.29, "Se 4p": 0.42}}, "ground_state": {"method": "r²SCAN+rVV10", "program": "our DFT code", "energy_above_hull_meV_per_atom": 26, "magnetic_order": "ferromagnetic", "kind_of_order_is_decided_in_this_method": false}, "notes_on_the_results": {"notes": ["Within 1.5 eV of the Fermi level the density of states, per eV and atom and averaged over about 0.1 eV, is highest (1.37) at −1.10 eV. It stays above half of that from −2.68 to −0.38 eV, which reaches beyond those 1.5 eV. Unaveraged, it is under 0.002, as in a gap or a very light band, from about +0.42 to +1.57 eV.", "The remaining notes are on the crystal's structure and ground state.", "The magnetic order is undecided, since the lowest states are too close to rank with confidence."]}, "run_times": {"this_property": ["Our DFT code, r²SCAN+rVV10 single point with density of states (11 atoms, 245 k-points, 1,152-point k-mesh for the density of states, spin-polarised): 3.0 min on 16 vCPUs (Intel Xeon)."]}}